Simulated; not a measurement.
{"reaction": "TaH3Cp2 + AlCl3 → TaH3CpCl + AlCpCl2", "what": "Exchange of ligands in the gas: Cp on Ta changes places with Cl on the Al of AlCl3.", "abbreviations": {"Cp": "cyclopentadienyl, C5H5"}, "about": "One reaction of two uncharged molecules in the gas. The first is a precursor for atomic layer or chemical vapour deposition, a fragment of one or the product of its earlier exchanges, and the other a co-reactant, etchant, by-product or radical that it may meet. Such reactions run where doses overlap, and are only analogues of those on a surface. The reaction was listed by rule, so the same pair may react faster in another way, and its molecules may never have been made. Each is taken as a monomer, though some, such as BH3 and many of Al's, dimerise. Formulas show which atoms are joined, and no multiple bonds.", "method": {"program": "PySCF 2.15.1, in Gaussian basis sets with density fitting. Elements beyond Kr have scalar-relativistic core potentials, and lighter ones no relativity.", "search": "The learned potential OrbMol-v2 searched each molecule's shapes, conformers and spins. It sought the path from random guesses with the bonds half made, and by drawing the free molecules together, and followed each saddle down on both sides. Isomers of one complex are taken to interconvert freely.", "structures": "The lowest few forms of each molecule and the lowest path's saddles were relaxed in ωB97X-D3(BJ), in def2-TZVP with def2-SVP on C and H. So were that path's intermediates, and the reactants' complex and the deepest one where the potential binds them by over 34 kJ/mol, in one whole spin. That functional also gave the harmonic vibrations (by finite differences), the dipoles, the Mayer bond orders and the Hirshfeld charges, whose free atoms are spherical, spin-restricted Hartree–Fock ones.", "energies": "Single points on those structures in def2-TZVPD, with no counterpoise correction. ωB97M-V is the main method, and each molecule has the spin that is lowest in it. Open shells are unrestricted, and so is a singlet saddle, pair's complex or molecule with a partly filled d shell, where ωB97X-D3(BJ) finds that lower. Those states were tested for stability only in that functional, from which the others start. The d⁰ molecules of Cr, Ru and Os were tested too, unless a doubt says otherwise, but are taken as open shells only where all four functionals prefer that by 8 kJ/mol or more, since exact exchange favours it. Other singlet molecules are restricted and untested. r²SCAN has no exact exchange, and usually puts barriers too low. Spin–orbit coupling is left out, but for the levels of free O, OH and halogen atoms, which are from separate first-order PBE0 runs in our DFT code.", "thermal_terms": "Ideal gases at 1 bar, of rigid rotors with unscaled harmonic vibrations, each in one conformer. The entropy of modes under about 100 cm⁻¹ is damped by Grimme's formula. All the methods share these terms.", "rates": "Transition-state theory from the free reactants over each saddle, with Eckart's tunnelling. That is in series with their meeting, as hard spheres 5 Å across, and with the products' parting, by detailed balance with such a meeting (or for a single product, with its falling apart at kT/h). They're forward rates, in the limit of high pressure, with any complex in a steady state. An error of 10 kJ/mol changes one eightfold at 300 °C. The shared entropies' error can be tenfold too, and isn't in the spread."}, "known_errors": ["Against measurements on small molecules, ωB97M-V missed three of our five marks. Its reaction enthalpies are off by 7 kJ/mol on average (8%) in 27 cases with no transition metal, which passed, and by 20 (24%) in 14 with one, which missed. Its 16 rates of abstraction are off threefold on average, which passed. Its 12 other rates are off twentyfold, and their changes between like cases by 106%, which missed. The worst are its only two of transition metals: Ti(NMe2)4 with NH3 is ten million times too slow, for no known reason, and Fe(CO)4 with H2, which changes spin, 20,000 times too fast. Its 20 activation energies are off by 7 kJ/mol (42%), which missed. In that order CCSD(T), which lacks that Ti case, is off by 6%, 16%, elevenfold, eightfold and 21%. Four more cases have no calculated rate. Nearly all the rates are of silanes and germanes, and none is of Mo, W, Ru, Rh or Ir, nor of an exchange between centres, a silylation, an addition to an oxo or a transfer of O.", "In 47 random cases with a rate, most of them small, a separate search from other random starts gave one over ten times higher in 1 (2%), by 300,000 times, and over ten times lower in 2.", "DFT refines only the potential's lowest saddle for a stage, unless that fails. "], "molecules": {"TaH3Cp2": {"spin": "singlet", "reacting_bonds": ["Ta–C 2.38 Å, order 0.42; summed over that group's 5 donor atoms, 2.00"], "charges_e": ["Ta +0.25"], "dipole_D": 2.84, "symmetry_number": 2}, "AlCl3": {"spin": "singlet", "reacting_bonds": ["Al–Cl 2.07 Å, order 1.27"], "charges_e": ["Al +0.54"], "dipole_D": 0.0, "symmetry_number": 6}, "TaH3CpCl": {"spin": "singlet", "reacting_bonds": ["Ta–Cl 2.30 Å, order 1.10"], "charges_e": ["Ta +0.38"], "dipole_D": 3.97, "symmetry_number": 1}, "AlCpCl2": {"spin": "singlet", "reacting_bonds": ["Al–C 2.19 Å, order 0.47; summed over that group's 5 donor atoms, 2.18"], "charges_e": ["Al +0.46"], "dipole_D": 4.17, "symmetry_number": 1}}, "reaction_enthalpy_at_298_K_kJ_mol": {"ωB97M-V": 118.9, "PW6B95-D3(BJ)": 116.8, "PBE0-D3(BJ)": 115.7, "r²SCAN-D4": 109.9, "range": "9.0 kJ/mol, 8% of their mean size", "signs": "agree"}, "of_which_zero_point_kJ_mol": -5.0, "ωB97M-V_reaction_free_energy_at_1_bar_kJ_mol": {"100 °C": 101.3, "200 °C": 96.8, "300 °C": 92.4, "400 °C": 87.9}, "paths": [{"whole_spin": "singlet", "tries": 200, "path": "The lowest found. A lower one may exist.", "stages": [{"saddle_between": "the reactants' complex and an intermediate with both the old and the new bonds, by descents in DFT", "imaginary_mode_cm-1": "87i", "enthalpy_over_the_free_reactants_at_298_K_kJ_mol": {"ωB97M-V": 85.9, "PW6B95-D3(BJ)": 76.8, "PBE0-D3(BJ)": 74.0, "r²SCAN-D4": 75.5, "range": "11.9 kJ/mol, 15% of their mean size", "signs": "agree"}, "of_which_zero_point_kJ_mol": 0.6, "entropy_at_298_K_J_mol_K": -173.1, "parting": ["Ta–C 2.48 Å, order 0.32; summed over that group's 5 donor atoms, 1.15", "Al–Cl 2.15 Å, order 0.94"], "forming": ["Ta–Cl 2.89 Å, order 0.29", "Al–C 2.04 Å, order 0.64; summed over that group's 5 donor atoms, 0.68"], "charge_on_the_first_reactants_atoms_e": 0.26, "structure_Å": "Ta 0.00 0.00 0.00; C -1.58 1.92 -0.05; H -1.69 2.35 -1.04; C -2.44 1.02 0.56; H -3.32 0.57 0.11; C -2.14 0.98 2.01; H -2.99 1.21 2.68; C -0.96 1.81 2.17; H -0.44 1.98 3.11; C -0.57 2.31 0.93; H 0.27 2.98 0.75; C -0.28 -1.00 -2.11; H -0.61 -0.46 -2.99; C -1.12 -1.70 -1.19; H -2.20 -1.74 -1.20; C -0.28 -2.36 -0.25; H -0.63 -2.96 0.58; C 1.07 -2.05 -0.55; H 1.94 -2.40 -0.01; C 1.07 -1.20 -1.70; H 1.95 -0.81 -2.21; H 1.28 0.87 -0.75; H 1.56 -0.03 0.78; H -0.21 1.05 -1.35; Al -1.99 -0.85 2.90; Cl -2.48 -0.64 4.95; Cl 0.10 -1.24 2.61; Cl -3.22 -2.20 1.82"}, {"saddle_between": "an intermediate with both the old and the new bonds and the products' complex, by descents in DFT", "imaginary_mode_cm-1": "72i", "enthalpy_over_the_free_reactants_at_298_K_kJ_mol": {"ωB97M-V": 77.1, "PW6B95-D3(BJ)": 72.0, "PBE0-D3(BJ)": 65.7, "r²SCAN-D4": 65.4, "range": "11.7 kJ/mol, 17% of their mean size", "signs": "agree"}, "of_which_zero_point_kJ_mol": 0.1, "entropy_at_298_K_J_mol_K": -168.0, "parting": ["Ta–C 2.56 Å, order 0.35; summed over that group's 5 donor atoms, 0.52", "Al–Cl 2.24 Å, order 0.74"], "forming": ["Ta–Cl 2.57 Å, order 0.47", "Al–C 2.03 Å, order 0.73; summed over that group's 5 donor atoms, 0.98"], "charge_on_the_first_reactants_atoms_e": 0.19, "structure_Å": "Ta 0.00 0.00 0.00; C 2.83 -2.42 2.19; H 3.31 -2.68 3.14; C 1.43 -2.65 1.88; H 0.92 -3.57 2.21; C 1.25 -2.17 0.50; H 0.43 -2.47 -0.16; C 2.47 -1.64 0.08; H 2.68 -1.23 -0.91; C 3.42 -1.74 1.14; H 4.45 -1.37 1.12; C -1.26 1.91 0.62; H -1.33 2.17 1.67; C -2.13 1.04 -0.08; H -3.02 0.56 0.32; C -1.65 0.92 -1.42; H -2.12 0.35 -2.22; C -0.48 1.72 -1.54; H 0.10 1.87 -2.45; C -0.23 2.32 -0.28; H 0.61 2.97 -0.03; H -0.64 -1.13 -1.15; H 0.86 -0.19 -1.51; H -1.29 -1.03 0.51; Al 0.60 -1.36 3.22; Cl -1.50 -1.51 3.38; Cl 1.54 -1.37 5.12; Cl 1.09 0.59 2.25"}], "lowest_complexes_found": [{"what": "the reactants' complex", "enthalpy_over_the_free_reactants_at_298_K_kJ_mol": {"ωB97M-V": -130.8, "PW6B95-D3(BJ)": -139.7, "PBE0-D3(BJ)": -135.9, "r²SCAN-D4": -125.6, "range": "14.1 kJ/mol, 11% of their mean size", "signs": "agree"}, "entropy_at_298_K_J_mol_K": -172.2, "parting": ["Ta–C 2.38 Å, order 0.44; summed over that group's 5 donor atoms, 2.18", "Al–Cl 2.13 Å, order 1.05"], "forming": ["Ta–Cl 3.90 Å, order 0.05", "Al–C 3.25 Å, order 0.03"], "other_bonds_between_the_two": ["Ta–Al 3.27 Å, order 0.26", "H–Al 1.67 Å, order 0.37"], "charge_on_the_first_reactants_atoms_e": 0.36}]}], "rates": {"°C": [100, 200, 300, 400], "log10_rate_constant_cm3_per_molecule_and_s": {"ωB97M-V": [-27.6, -25.0, -23.2, -22.0], "PW6B95-D3(BJ)": [-26.4, -24.0, -22.5, -21.4], "PBE0-D3(BJ)": [-25.9, -23.7, -22.2, -21.1], "r²SCAN-D4": [-26.1, -23.8, -22.3, -21.2], "range": [1.7, 1.3, 1.0, 0.9]}, "ωB97M-V_log10_chance_per_collision": [-18.0, -15.4, -13.7, -12.5], "ωB97M-V_limited_at_300_°C_by": "a saddle", "ωB97M-V_tunnelling_factor_at_the_highest_saddle": [1.0, 1.0, 1.0, 1.0]}, "doubts": ["Some of these results are doubtful; see the notes after them."], "notes_on_the_results": {"doubts": ["At 100 °C and 1 bar a complex's free energy in ωB97M-V is 66 kJ/mol under both the free reactants' and the products'. So once collisions have cooled it the pair can be held there, and the products may come far more slowly than this rate, which counts only free reactants."]}, "run_times": ["search over shapes, conformers and spins, with the learned potential OrbMol-v2, 4 runs (4 to 24 atoms): 13 to 188 s each on 4 vCPUs (AMD EPYC).", "ωB97X-D3(BJ) relaxations and vibrations, and single points in four functionals, in PySCF, 3 runs (13 to 24 atoms): 547 to 2,384 s each on 8 vCPUs (AMD EPYC).", "ωB97X-D3(BJ) relaxations and vibrations, and single points in four functionals, in PySCF (4 atoms): 68 s on 4 vCPUs (AMD EPYC).", "search for a reaction's path, with the learned potential OrbMol-v2, 2 runs (28 atoms): 1,961 to 1,990 s each on 16 vCPUs (AMD EPYC).", "ωB97X-D3(BJ) saddle search and vibrations, and single points in four functionals, in PySCF, 2 runs (28 atoms): 15,273 to 20,493 s each on 16 vCPUs (AMD EPYC, Intel Xeon).", "ωB97X-D3(BJ) relaxation of a complex, its vibrations, and single points in four functionals, in PySCF, 2 runs (28 atoms): 4,363 to 7,578 s each on 16 vCPUs (AMD EPYC)."]}